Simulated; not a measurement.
{"series": "Adsorption of aldehydes and ketones on Si₀.₅Ge₀.₅(100)-(2×1), with one H on each dimer atom", "what_changes": "the groups on the carbonyl", "about": "These values are gathered from the members' own records, and the series may have further members that aren't given here. A pair of members is compared in the methods that have both. The methods disagree on it if two put it in opposite orders, each by more than any stated margin, and it's otherwise too close to tell if one is within that margin. Signs are counted likewise. A percentage is null where the mean size is within the margin. Agreement between methods doesn't show that they're right.", "quantities": [{"quantity": "adsorption energy, in eV", "methods_and_checks": ["Plane-wave PAW DFT, with one adsorbate in a periodic slab's cell. A learned potential proposed the poses, r²SCAN+rVV10 relaxed the best, and the other functionals took its lowest structure, which they relaxed again on metals and left as it was elsewhere, so another form may be lower in them. Each value is for the lowest structure found in which the adsorbate stays whole, counted from the clean slab and the free adsorbate, and is negative for binding. A member that reacted in every start, or in effect in its lowest structure, is missing. Reactions weren't searched for and no barrier was calculated, so a member with no remark on a lower product may be only metastable too. Members can also differ in their cell, as each one's coverage shows, and unlike surfaces in their slab's thickness and in how fully they're ended."], "members": [{"member": "HCHO", "note": "0.8 per nm²; no bond to the surface; the search also met a lower product of a reaction, at -2.12 eV in r²SCAN+rVV10; its class is unchecked against measurements", "r²SCAN+rVV10": -0.27, "rev-vdW-DF2": -0.23, "RPBE-D3": -0.21, "HSE06-D3": -0.26, "ωB97M-V": -0.31}, {"member": "MeCHO", "note": "0.8 per nm²; no bond to the surface; the search also met a lower product of a reaction, at -1.87 eV in r²SCAN+rVV10; its class is unchecked against measurements", "r²SCAN+rVV10": -0.32, "rev-vdW-DF2": -0.28, "RPBE-D3": -0.24, "HSE06-D3": -0.32, "ωB97M-V": -0.38}, {"member": "acetone", "note": "0.8 per nm²; no bond to the surface; the search also met a lower product of a reaction, at -1.78 eV in r²SCAN+rVV10; its class is unchecked against measurements", "r²SCAN+rVV10": -0.37, "rev-vdW-DF2": -0.33, "RPBE-D3": -0.3, "HSE06-D3": -0.39, "ωB97M-V": -0.45}, {"member": "butanal", "note": "0.8 per nm²; no bond to the surface; the search also met a lower product of a reaction, at -1.98 eV in r²SCAN+rVV10; its class is unchecked against measurements", "r²SCAN+rVV10": -0.36, "rev-vdW-DF2": -0.33, "RPBE-D3": -0.26, "HSE06-D3": -0.41, "ωB97M-V": -0.48}, {"member": "benzaldehyde", "note": "0.8 per nm²; no bond to the surface; the search also met a lower product of a reaction, at -1.77 eV in r²SCAN+rVV10; its class is unchecked against measurements", "r²SCAN+rVV10": -0.44, "rev-vdW-DF2": -0.4, "RPBE-D3": -0.36, "HSE06-D3": -0.5, "ωB97M-V": -0.54}], "agreement": {"margin": 0.05, "all methods": {"on_each_member's_sign": {"agree": 5, "disagree": 0}, "on_each_pair's_order": {"agree": 5, "disagree": 0, "too_close_to_tell": 5}}, "rev-vdW-DF2 against r²SCAN+rVV10": {"on_each_member's_sign": {"agree": 5, "disagree": 0}, "on_each_pair's_order": {"agree": 6, "disagree": 0, "too_close_to_tell": 4}, "mean_difference": 0.038, "mean_absolute_difference_as_percent_of_the_mean_size": 10.8, "mean_absolute_difference_in_changes_between_members_as_percent_of_their_mean_size": 5.1}, "RPBE-D3 against r²SCAN+rVV10": {"on_each_member's_sign": {"agree": 5, "disagree": 0}, "on_each_pair's_order": {"agree": 5, "disagree": 0, "too_close_to_tell": 5}, "mean_difference": 0.078, "mean_absolute_difference_as_percent_of_the_mean_size": 22.2, "mean_absolute_difference_in_changes_between_members_as_percent_of_their_mean_size": 23.1}, "HSE06-D3 against r²SCAN+rVV10": {"on_each_member's_sign": {"agree": 5, "disagree": 0}, "on_each_pair's_order": {"agree": 6, "disagree": 0, "too_close_to_tell": 4}, "mean_difference": -0.024, "mean_absolute_difference_as_percent_of_the_mean_size": 8.0, "mean_absolute_difference_in_changes_between_members_as_percent_of_their_mean_size": 48.7}, "ωB97M-V against r²SCAN+rVV10": {"on_each_member's_sign": {"agree": 5, "disagree": 0}, "on_each_pair's_order": {"agree": 6, "disagree": 0, "too_close_to_tell": 4}, "mean_difference": -0.08, "mean_absolute_difference_as_percent_of_the_mean_size": 22.7, "mean_absolute_difference_in_changes_between_members_as_percent_of_their_mean_size": 51.3}}}]}